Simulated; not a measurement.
{"series": "Adsorption of compounds of Zr on bare Cu₂O(111)", "what_changes": "the ligands", "about": "These values are gathered from the members' own records, and the series may have further members that aren't given here. A pair of members is compared in the methods that have both. The methods disagree on it if two put it in opposite orders, each by more than any stated margin, and it's otherwise too close to tell if one is within that margin. Signs are counted likewise. A percentage is null where the mean size is within the margin. Agreement between methods doesn't show that they're right.", "quantities": [{"quantity": "adsorption energy, in eV", "methods_and_checks": ["Plane-wave PAW DFT, with one adsorbate in a periodic slab's cell. A learned potential proposed the poses, r²SCAN+rVV10 relaxed the best, and the other functionals took its lowest structure, which they relaxed again on metals and left as it was elsewhere, so another form may be lower in them. Each value is for the lowest structure found in which the adsorbate stays whole, counted from the clean slab and the free adsorbate, and is negative for binding. A member that reacted in every start, or in effect in its lowest structure, is missing. Reactions weren't searched for and no barrier was calculated, so a member with no remark on a lower product may be only metastable too. Members can also differ in their cell, as each one's coverage shows, and unlike surfaces in their slab's thickness and in how fully they're ended."], "members": [{"member": "ZrCl4", "note": "0.8 per nm²; Zr bonded to the surface's O at 1.87 Å, with 1 Zr–Cl bond much stretched, with 3 Cu–O bonds of the slab opened; counted from another form of the clean slab, 0.11 eV below its first in r²SCAN+rVV10; on a denser k-mesh than usual; this state may have a partly filled band, so its energy may depend more than usual on the coverage; its class is unchecked against measurements; its own record has a doubt", "r²SCAN+rVV10": -3.94, "rev-vdW-DF2": -3.35, "RPBE-D3": -3.55}, {"member": "Zr(NMe2)4", "note": "0.8 per nm²; Zr bonded to the surface's O at 2.10 Å; counted from another form of the clean slab, 0.11 eV below its first in r²SCAN+rVV10; its class is unchecked against measurements", "r²SCAN+rVV10": -4.1, "rev-vdW-DF2": -3.47, "RPBE-D3": -4.12, "HSE06-D3": -4.36, "ωB97M-V": -4.38}, {"member": "ZrCp(NMe2)3", "note": "0.8 per nm²; Zr bonded to the surface's O at 2.11 Å, with 1 Zr–N bond much stretched; counted from a metastable form of the clean slab; its class is unchecked against measurements; its own record has a doubt", "r²SCAN+rVV10": -3.2, "rev-vdW-DF2": -2.57, "RPBE-D3": -3.24, "HSE06-D3": -3.44, "ωB97M-V": -3.36}, {"member": "Zr(NEtMe)4", "note": "0.8 per nm²; Zr bonded to the surface's O at 2.15 Å; counted from another form of the clean slab, 0.11 eV below its first in r²SCAN+rVV10; its class is unchecked against measurements", "r²SCAN+rVV10": -3.9, "rev-vdW-DF2": -3.19, "RPBE-D3": -4.01, "HSE06-D3": -4.2, "ωB97M-V": -4.11}], "agreement": {"margin": 0.05, "all methods": {"on_each_member's_sign": {"agree": 4, "disagree": 0}, "on_each_pair's_order": {"agree": 5, "disagree": 1}}, "rev-vdW-DF2 against r²SCAN+rVV10": {"on_each_member's_sign": {"agree": 4, "disagree": 0}, "on_each_pair's_order": {"agree": 5, "disagree": 0, "too_close_to_tell": 1}, "mean_difference": 0.64, "mean_absolute_difference_as_percent_of_the_mean_size": 16.9, "mean_absolute_difference_in_changes_between_members_as_percent_of_their_mean_size": 13.1}, "RPBE-D3 against r²SCAN+rVV10": {"on_each_member's_sign": {"agree": 4, "disagree": 0}, "on_each_pair's_order": {"agree": 5, "disagree": 0, "too_close_to_tell": 1}, "mean_difference": 0.055, "mean_absolute_difference_as_percent_of_the_mean_size": 3.7, "mean_absolute_difference_in_changes_between_members_as_percent_of_their_mean_size": 55.5}, "HSE06-D3 against r²SCAN+rVV10": {"on_each_member's_sign": {"agree": 3, "disagree": 0}, "on_each_pair's_order": {"agree": 3, "disagree": 0}, "mean_difference": -0.267, "mean_absolute_difference_as_percent_of_the_mean_size": 7.1, "mean_absolute_difference_in_changes_between_members_as_percent_of_their_mean_size": 6.7}, "ωB97M-V against r²SCAN+rVV10": {"on_each_member's_sign": {"agree": 3, "disagree": 0}, "on_each_pair's_order": {"agree": 3, "disagree": 0}, "mean_difference": -0.217, "mean_absolute_difference_as_percent_of_the_mean_size": 5.8, "mean_absolute_difference_in_changes_between_members_as_percent_of_their_mean_size": 13.3}}}]}